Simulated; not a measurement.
{"material": "Fm-3m Au(110) on P2₁/c Ba₃As₁₄(010)", "family": "metals on semiconductors and insulators", "design": {"substrate": "Ba3As14", "film": "Au", "fit": 1}, "method": "One abrupt interface between two stoichiometric slabs in vacuum, at 0 K, with the film strained to the substrate. Indices are on the axes of each space group's standard setting. Each crystal was relaxed beforehand in r²SCAN+rVV10 in VASP. The learned potential PET-MAD ranked its faces and endings, and with D3 chose the arrangement, and but for magnetic metals and some other magnets set the film's thinning and inner displacements and each slab's far face, which DFT holds as they are. r²SCAN+rVV10 in our DFT code (PAW, 480 eV, dipole correction) relaxed up to 6 Å on each side of the interface, and the same atoms of each slab alone, for up to three pairs of endings. The values are those of the pair with the highest work of separation less the cost of its two cuts, which is the potential's less what the bare slabs gain in DFT. Band edges are those of the unstrained bulk crystals in HSE06, plus any spin–orbit shift from r²SCAN in VASP, lined up by the atoms' potentials in each slab's middle, and followed to the interface along any field there.", "check_against_measurements": {"summary": "The barriers were compared with published measurements on 249 pairs, whatever face was measured and with a pair's two barriers related by its measured gap, and were 0.45 eV off for electrons and 0.53 for holes (root mean square), with the largest misses on wide gaps. Their differences between two substrates under one metal beat predicting none, though for electrons only narrowly without the gaps of over 5 eV, but those between two metals on one substrate didn't: they were 0.44 eV off against 0.38, though 70% of those measured at 0.2 eV or more had the right sign. The works were compared with those of 62 pairs, mostly from liquid drops on ceramics or glass and then raised by 28% (the median by which the solid metals' calculated surface energies exceed their liquids' measured surface tensions), and were 0.76 J/m² too high on average, most of all on nitrides, SiC and diamond, and their differences were worse than predicting none (1.04 against 0.54 J/m²). The dipole is unchecked. Where two metals' barriers were calculated to differ by 0.65 eV or more, the measured difference was typically a third of that, so a ranking of metals is the calculation's, and may not hold in real contacts. The 25 electron barriers that were calculated at 0.6 eV or less, with 1.5 eV or more for holes, were 0.5 eV too low on average. About a fifth of the library was added after this comparison: most of its magnets, ordered alloys and semimetals, every crystal of over 24 atoms, and those with Pr, Nd or a noble gas. Eleven electron barriers with those metals, seven of them Cr's, were then 0.77 eV off, or 0.43 without Cr on BN, which was 2.2 eV too low. Three more were stopped unfinished.", "properties": {"electron barrier": {"bar": "missed, with an error in a change of substrate of 0.63 eV, against a bar of 0.40 and 1.31 for predicting no change", "least_change_taken_as_resolved": "0.65 eV"}, "hole barrier": {"bar": "missed, with an error in a change of substrate of 0.80 eV, against a bar of 0.40 and 1.71 for predicting no change", "least_change_taken_as_resolved": "0.8 eV"}}, "failed": {"a barrier's change between two metals on one substrate": "an error of 0.44 eV, against a bar of 0.40 and 0.38 for predicting no change", "work of separation": "an error in a change of 1.04 J/m², against a bar of 0.45 and 0.54 for predicting no change"}}, "known_limit": "Against measurements of liquid metals on crystals with a gap, this method's works of separation did worse than predicting no change. They are those of ideal, clean faces, and can be many times the measured ones, above all on diamond, SiC and nitrides.", "warnings": ["Only those faces of Ba₃As₁₄ that have small cells were tried, so it may have one of lower energy.", "Nothing tests how far the two crystals would react in time, or whether this interface could be grown. Other faces, endings or oxygen contents can give very different values."], "caution": "Some of these results are doubtful; see the notes after them.", "substrate": {"formula": "Ba3As14", "space_group": "P2_1/c", "lattice_lengths_A": [6.878, 13.681, 12.175], "face": "(010)", "cells_in_the_ending": 1, "outer_planes_before_relaxing": "As, As at 0.8 Å, As at 1.3 Å, BaAs at 1.8 Å (the cut goes through a plane of As₂, and leaves it partly filled, with As)", "on_the_relaxed_bare_face": "each element's outermost atom lies at a depth of 0.0 Å for As and 2.1 Å for Ba", "hse06_gap_eV": 1.76, "r2scan_rvv10_gap_without_spin_orbit_coupling_eV": 1.4, "spin_orbit_coupling_included": true, "bare_ionisation_energy_eV": 5.55, "bare_electron_affinity_eV": 3.79}, "film": {"formula": "Au", "space_group": "Fm-3m", "lattice_lengths_A": [4.112, 4.112, 4.112], "face": "(110)", "cells_in_the_ending": 1, "outer_planes_before_relaxing": "Au, Au at 1.5 Å, Au at 2.9 Å", "note": "The lattice lengths are the unstrained crystal's, and the bare levels the strained film's.", "bare_work_function_eV": 5.13}, "fit": "6 cells of Au(110) on 1 of Ba₃As₁₄(010), with [1-1-1] along [100], in 69.2 Å² and 116 atoms; the film is strained by +0.0% and −3.4% in the plane and +2.7% along its normal", "values": {"electron_barrier_eV": 0.89, "hole_barrier_eV": 0.87, "work_of_separation_J_per_m2": 1.11, "shortest_distance_across_A": 2.51, "interface_dipole_eV": 0.46}, "standard_errors": {}, "definitions": {"electron_barrier_eV": "The substrate's conduction edge less the Fermi level.", "hole_barrier_eV": "The Fermi level less the substrate's valence edge.", "work_of_separation_J_per_m2": "The energy to part the interface into two relaxed slabs, with the film still strained.", "shortest_distance_across_A": "The shortest distance between an atom of the substrate and one of the film.", "interface_dipole_eV": "How far joining raises the film's levels against the substrate's, from where a common vacuum level puts them."}, "search": ["the learned potential PET-MAD, with D3's dispersion, relaxed 32 placings, and has a work of separation of 1.13 J/m² for this one", "Ba₃As₁₄ ends, before relaxing and in one cell of its face, in As, As at 0.8 Å, As at 1.3 Å, BaAs at 1.8 Å (the cut goes through a plane of As₂, and leaves it partly filled, with As)"], "other_endings": [], "bonding": "shortest distance across 2.51 Å (Au–As, the film's atom first); contacts within 1.17 times their covalent radii and 0.7 Å of both atoms' shortest: Au–As 13.0 per nm² at 2.51–2.95 Å, Au–Ba 2.9 per nm² at 3.38–3.75 Å", "structure": {"cell_A": [[6.878, 0.0, 0.0], [-0.032, 10.067, 0.0], [0.0, 0.0, 53.76]], "symbols": "As As As Ba As As As As Ba As As As As Ba As As As As As As Ba As As As As Ba As As As As Ba As As As As As As Ba As As As As Ba As As As As Ba As As As As As As Ba As As As As Ba As As As As Ba As As As Au Au Au Au Au Au Au Au Au Au Au Au Au Au Au Au Au Au Au Au Au Au Au Au Au Au Au Au Au Au Au Au Au Au Au Au Au Au Au Au Au Au Au Au Au Au Au Au", "substrate_atoms": 68, "positions_from_the_learned_potential_A": [[1.08, 8.62, 7.21], [2.75, 7.13, 8.16], [1.45, 5.11, 8.59], [1.79, 0.87, 9.36], [6.26, 8.39, 8.83], [6.52, 6.11, 9.75], [2.9, 8.13, 10.4], [6.08, 1.9, 11.1], [3.47, 5.04, 11.23], [0.6, 8.01, 11.06], [3.86, 1.78, 11.95], [0.4, 3.76, 12.23], [0.67, 1.39, 13.08], [4.74, 8.78, 13.26], [5.68, 4.77, 13.68], [4.28, 2.82, 14.12], [2.55, 6.35, 14.16], [6.0, 1.32, 14.93], [0.82, 7.85, 14.98], [2.22, 9.81, 15.41], [1.32, 3.75, 15.83], [4.09, 6.43, 16.01], [3.8, 8.79, 16.89], [0.43, 6.8, 17.15], [4.18, 3.16, 17.92], [0.0, 0.0, 17.97], [2.67, 6.9, 18.02], [6.42, 3.27, 18.79], [3.05, 1.28, 19.05], [2.75, 3.64, 19.92], [5.53, 6.32, 20.1], [4.63, 0.26, 20.52], [6.02, 2.22, 20.96], [0.84, 8.75, 21.0], [4.3, 3.71, 21.77], [2.57, 7.25, 21.82], [1.17, 5.29, 22.26], [2.1, 1.28, 22.67], [6.18, 8.67, 22.86], [6.47, 6.31, 23.73], [2.96, 8.3, 23.99], [6.12, 1.87, 24.76], [3.42, 5.03, 24.81], [0.73, 8.2, 24.86], [3.88, 1.77, 25.63], [0.37, 3.76, 25.89], [0.67, 1.39, 26.76], [4.74, 8.78, 26.95], [5.68, 4.77, 27.36], [4.28, 2.82, 27.8], [2.55, 6.35, 27.84], [6.0, 1.32, 28.61], [0.82, 7.85, 28.66], [2.22, 9.81, 29.1], [1.26, 3.76, 29.47], [4.11, 6.43, 29.68], [3.81, 8.79, 30.55], [0.49, 6.83, 30.85], [4.08, 2.97, 31.35], [6.82, 10.06, 31.56], [2.74, 6.88, 31.71], [6.29, 3.17, 32.26], [2.87, 1.31, 32.68], [2.34, 3.7, 32.97], [5.98, 6.04, 33.82], [4.45, 0.35, 34.31], [6.43, 1.86, 34.38], [3.33, 4.42, 35.12], [5.59, 5.81, 46.55], [3.29, 6.65, 45.21], [5.59, 5.81, 43.62], [3.29, 6.65, 42.15], [5.57, 5.84, 40.61], [3.26, 6.69, 39.03], [5.61, 5.87, 37.54], [3.3, 6.85, 35.94], [5.6, 0.77, 46.55], [3.31, 1.61, 45.21], [5.6, 0.78, 43.62], [3.31, 1.62, 42.15], [5.61, 0.75, 40.66], [3.32, 1.55, 39.18], [5.62, 0.78, 37.71], [3.28, 1.58, 36.2], [1.0, 7.48, 46.55], [5.58, 8.32, 45.21], [1.0, 7.49, 43.62], [5.58, 8.33, 42.15], [0.99, 7.5, 40.61], [5.56, 8.31, 39.08], [0.93, 7.6, 37.38], [5.53, 8.49, 36.0], [1.01, 2.45, 46.55], [5.59, 3.29, 45.21], [1.01, 2.46, 43.62], [5.59, 3.3, 42.15], [1.03, 2.45, 40.66], [5.65, 3.29, 39.18], [1.04, 2.43, 37.67], [5.65, 3.38, 36.2], [3.28, 9.16, 46.55], [0.99, 10.0, 45.21], [3.28, 9.17, 43.62], [0.99, 10.01, 42.15], [3.28, 9.13, 40.63], [0.99, 9.97, 39.13], [3.22, 9.15, 37.53], [0.94, 0.02, 35.96], [3.3, 4.13, 46.55], [1.0, 4.97, 45.21], [3.3, 4.13, 43.62], [1.0, 4.97, 42.15], [3.3, 4.16, 40.66], [0.99, 5.03, 39.15], [3.35, 4.08, 37.83], [1.08, 5.0, 36.22]], "relaxed_positions_A": [[1.08, 8.62, 7.21], [2.75, 7.13, 8.16], [1.45, 5.11, 8.59], [1.79, 0.87, 9.36], [6.26, 8.39, 8.83], [6.52, 6.11, 9.75], [2.9, 8.13, 10.4], [6.08, 1.9, 11.1], [3.47, 5.04, 11.23], [0.6, 8.01, 11.06], [3.86, 1.78, 11.95], [0.4, 3.76, 12.23], [0.67, 1.39, 13.08], [4.74, 8.78, 13.26], [5.68, 4.77, 13.68], [4.28, 2.82, 14.12], [2.55, 6.35, 14.16], [6.0, 1.32, 14.93], [0.82, 7.85, 14.98], [2.22, 9.81, 15.41], [1.32, 3.75, 15.83], [4.09, 6.43, 16.01], [3.8, 8.79, 16.89], [0.43, 6.8, 17.15], [4.18, 3.16, 17.92], [0.0, 0.0, 17.97], [2.67, 6.9, 18.02], [6.42, 3.27, 18.79], [3.05, 1.28, 19.05], [2.75, 3.64, 19.92], [5.53, 6.32, 20.1], [4.63, 0.26, 20.52], [6.02, 2.22, 20.96], [0.84, 8.75, 21.0], [4.3, 3.71, 21.77], [2.57, 7.25, 21.82], [1.17, 5.29, 22.26], [2.1, 1.28, 22.67], [6.18, 8.67, 22.86], [6.47, 6.31, 23.73], [2.96, 8.3, 23.99], [6.12, 1.87, 24.76], [3.42, 5.03, 24.81], [0.73, 8.2, 24.86], [3.88, 1.77, 25.63], [0.37, 3.76, 25.89], [0.67, 1.39, 26.76], [4.74, 8.78, 26.95], [5.68, 4.77, 27.36], [4.28, 2.82, 27.8], [2.55, 6.35, 27.84], [6.0, 1.32, 28.61], [0.82, 7.85, 28.66], [2.22, 9.81, 29.1], [1.35, 3.71, 29.5], [4.11, 6.45, 29.68], [3.8, 8.8, 30.57], [0.48, 6.77, 30.84], [4.36, 2.96, 31.32], [6.86, 9.98, 31.61], [2.72, 6.9, 31.71], [6.56, 3.09, 32.32], [2.96, 1.39, 32.55], [2.55, 3.77, 32.85], [5.79, 5.93, 33.77], [4.45, 0.38, 34.37], [6.47, 1.82, 34.49], [3.18, 4.43, 35.16], [5.55, 5.86, 46.51], [3.25, 6.7, 45.17], [5.55, 5.87, 43.58], [3.25, 6.71, 42.1], [5.51, 5.9, 40.59], [3.2, 6.72, 38.98], [5.55, 5.93, 37.51], [3.27, 6.9, 35.93], [5.56, 0.83, 46.51], [3.26, 1.67, 45.17], [5.56, 0.83, 43.58], [3.27, 1.67, 42.1], [5.58, 0.79, 40.63], [3.28, 1.56, 39.18], [5.58, 0.8, 37.72], [3.25, 1.67, 36.2], [0.95, 7.54, 46.51], [5.54, 8.38, 45.17], [0.95, 7.55, 43.58], [5.54, 8.38, 42.1], [0.95, 7.54, 40.58], [5.52, 8.34, 39.07], [0.88, 7.63, 37.34], [5.5, 8.53, 35.92], [0.97, 2.51, 46.51], [5.55, 3.35, 45.17], [0.97, 2.51, 43.58], [5.55, 3.35, 42.1], [0.99, 2.5, 40.64], [5.62, 3.34, 39.19], [1.0, 2.46, 37.71], [5.58, 3.4, 36.22], [3.24, 9.22, 46.51], [0.95, 10.06, 45.17], [3.24, 9.22, 43.58], [0.95, 10.06, 42.1], [3.25, 9.16, 40.59], [0.95, 9.98, 39.11], [3.18, 9.21, 37.51], [0.95, 0.03, 35.89], [3.26, 4.18, 46.51], [0.96, 5.02, 45.17], [3.26, 4.19, 43.58], [0.96, 5.03, 42.1], [3.25, 4.22, 40.65], [0.94, 5.1, 39.12], [3.32, 4.09, 37.86], [0.98, 5.02, 36.21]], "largest_force_eV_per_A": 0.057}, "notes_on_the_results": {"warnings": ["Ba₃As₁₄'s bare levels, and so the dipole, are those of its partly filled plane, and may be far from a real surface's. So may the line-up, where the crystals hardly bond.", "The joined cell has rearranged, moving an atom of As in Ba₃As₁₄ by 1.4 Å, and another search could end elsewhere.", "The crystals have begun to react or mix, and the values include that. These atoms have lost at least half of their shortest bonds to their own crystal, and are bonded to the other: 1 As of Ba₃As₁₄ (from As to Au)."]}, "run_times": ["structure search with the learned potential PET-MAD and D3 (116 atoms): 266 s on 16 vCPUs (AMD EPYC).", "r²SCAN+rVV10 potentials and edges of a bulk crystal in our DFT code (34 atoms): 16 s on 16 vCPUs (AMD EPYC).", "HSE06 band edges of a bulk crystal in our DFT code (34 atoms): 66 s on 60 vCPUs (Intel Xeon).", "r²SCAN+rVV10 relaxation of a slab in our DFT code, 3 runs (48 to 116 atoms): 50 to 464 s each on 16 vCPUs (AMD EPYC).", "r²SCAN+rVV10 single point of a slab in our DFT code, 3 runs (48 to 116 atoms): 39 to 749 s each on 16 vCPUs (AMD EPYC, Intel Xeon)."]}